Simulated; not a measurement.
{"property": "capture of carriers at a defect's level", "host": "bixbyite In₂O₃", "formula": "In2O3", "space_group": "Ia-3", "defect": "N on a site of O", "symbol": "N_O", "level": "(+4/+3)", "method": "Every value is calculated by DFT, and not measured, in a plane-wave PAW program. The cell has 160 sites, on r²SCAN's lattice. Each charge's start came from a search of many sites, shapes and spins in r²SCAN and HSE06, on an earlier build. HSE06 relaxed those starts. To find two states that a downhill path joins, one charge's structure is then given the other charge and relaxed. There is no spin–orbit coupling, dispersion term, vibrational entropy or narrowing of the gap by vibrations.", "no_result_in_HSE06": "When the lowest N_O(+4) was given an electron, a carrier stayed spread over the cell as it relaxed. When the lowest N_O(+3) was given a hole, it relaxed to a state 1.37 eV above the lowest N_O(+4). No two localised states with their level in the gap were obtained. So it has no curves, which doesn't show that the real defect lacks this level.", "run_times": ["HSE06 relaxation and search for lower electronic states in the DFT code, 4 runs (160 atoms): 27 to 58 s each on one H100."]}